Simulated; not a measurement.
{"series": "Pairs of Zr on a site of Sc with a defect on a site of O in bixbyite Sc2O3, at the charge 0", "what_changes": "the partner", "about": "These values are gathered from the members' own records, and the series may have further members that aren't given here. A pair of members is compared in the methods that have both. The methods disagree on it if two put it in opposite orders, each by more than any stated margin, and it's otherwise too close to tell if one is within that margin. Signs are counted likewise. A percentage is null where the mean size is within the margin. Agreement between methods doesn't show that they're right.", "quantities": [{"quantity": "the relaxation volume, in Å³", "methods_and_checks": ["Plane-wave PAW DFT, from supercells' stresses, with each method on its own lattice. Against measurements, and as a share of their mean size, HSE06 missed the volumes of 12 dopants in Si, Ge, GaAs and diamond by 20% on average, the pressure shifts of 16 levels in Si, Ge, GaAs and InP by 19%, and the traceless dipoles of 6 defects in Si and diamond by 26%, with every clear sign right. Most of those levels' shifts are largely the band's own. No other host was checked, and so no oxide or nitride."], "members": [{"member": "F on a site of O", "HSE06": 7.2, "DD-r²SCAN": 7.0, "r²SCAN": 7.2}, {"member": "N on a site of O", "HSE06": 3.5, "DD-r²SCAN": 3.6, "r²SCAN": 3.8}, {"member": "a vacancy of O", "HSE06": 1.8, "DD-r²SCAN": 1.9, "r²SCAN": 2.1}], "agreement": {"margin": 0.7, "all methods": {"on_each_member's_sign": {"agree": 3, "disagree": 0}, "on_each_pair's_order": {"agree": 3, "disagree": 0}}, "DD-r²SCAN against HSE06": {"on_each_member's_sign": {"agree": 3, "disagree": 0}, "on_each_pair's_order": {"agree": 3, "disagree": 0}, "mean_difference": 0.0, "mean_absolute_difference_as_percent_of_the_mean_size": 3.2, "mean_absolute_difference_in_changes_between_members_as_percent_of_their_mean_size": 5.6}, "r²SCAN against HSE06": {"on_each_member's_sign": {"agree": 3, "disagree": 0}, "on_each_pair's_order": {"agree": 3, "disagree": 0}, "mean_difference": 0.2, "mean_absolute_difference_as_percent_of_the_mean_size": 4.8, "mean_absolute_difference_in_changes_between_members_as_percent_of_their_mean_size": 5.6}}}]}